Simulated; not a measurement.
{"property": "how strain changes a point defect's energies", "host": "In0.5Ga0.5As ordered in (001) planes", "formula": "InGaAs2", "defect": "S on a site of As paired with an interstitial H", "symbol": "S_As–H_i", "method": "Plane-wave PAW DFT, in a supercell of 256 sites with one k-point away from Γ, Gaussian smearing of 0.01 eV and no symmetry, at 0 K and without vibrations, dispersion or spin–orbit coupling. Each charge starts from its own lowest site, structure and spin, which a search of many sites, rebonded shapes and random moves had found in r²SCAN and HSE06, without strain and with an older build. HSE06 relaxed the atoms to 0.005 eV/Å without strain, and to 0.01 at each strain of the series. DD-r²SCAN and r²SCAN each moved the atoms again, without strain. Each method has its own lattice and elastic constants, and its cutoff's middle is 510 eV in HSE06, 570 eV in DD-r²SCAN and 570 eV in r²SCAN. DD-r²SCAN is a dielectric-dependent global hybrid on r²SCAN, whose 8.0% of exact exchange is the inverse of r²SCAN's optical permittivity. Each relaxed cell was searched for lower electronic states. A strained one starts from the unstrained structure and magnetic order, so another form may come lower under strain. Dipoles come from the stress less the perfect supercell's, averaged over the defect's own symmetry. Charged formation energies have Kumagai and Oba's correction, with r²SCAN's static permittivity and its slope in the strain. Their dipoles take the band edge's own slope, in place of the program's estimated offset.", "known_error": "Against measurements, and as a share of their mean size, HSE06 missed the volumes of 12 dopants in Si, Ge, GaAs and diamond by 20% on average, the pressure shifts of 16 levels in Si, Ge, GaAs and InP by 19%, and the traceless dipoles of 6 defects in Si and diamond by 26%, with every clear sign right. Most of those levels' shifts are largely the band's own. No other host was checked, and so no oxide or nitride.", "definitions": "Strain and stress are positive in tension. The conventional cell's a lies along x and its b in the plane of x and y, and tensors are listed as xx, yy, zz, yz, xz and xy. The elastic dipole is minus the formation energy's slope in the strain, with the atoms' chemical potentials fixed. The relaxation volume is that energy's slope in the pressure, where 1 Å³ is 6.24 meV/GPa. It's the crystal's change of volume at a fixed number of sites. An atom's listed neighbours are only its nearest, and may leave out bonds that are over about a tenth longer. This ordered cell's [1 0 0] is zinc blende's [1 1 0]. A charged defect's values depend on where its electrons go, and have the Fermi level tied to the valence band's top unless they name the conduction band. Where a strain splits either edge, dipoles and slopes take its mean, while the series takes the highest valence state and the lowest conduction one. Under biaxial strain the crystal is a film on the named plane with a free face, and under uniaxial stress a bar along the named direction with free sides, both by linear elasticity. Slopes are for the printed orientation under each equivalent plane or direction. The series takes at each sign the one that lowers the energy most, as if the defect could turn. Each charge is oriented and turned by itself, so the difference of two charges' printed slopes needn't be a level's. The values hold only for the printed form and its copies under the host's symmetry. Any form on an unlike site or along an unlike bond wasn't strained, though it can lie close in energy and have slopes of the other sign.", "notes": ["At the charge +2: In the search this pair lay above its separated parts at every Fermi level, so it isn't bound, and would last only while they can't move."], "host_crystal": {"space_group": "P-4m2", "a_b_c_Å": {"HSE06": [4.16, 4.16, 5.926], "DD-r²SCAN": [4.145, 4.145, 5.91], "r²SCAN": [4.153, 4.153, 5.922]}, "volume_per_atom_Å3": {"HSE06": 25.64, "DD-r²SCAN": 25.38, "r²SCAN": 25.54}, "bulk_modulus_GPa": {"HSE06": 64, "DD-r²SCAN": 66, "r²SCAN": 64}, "elastic_constants_in_HSE06_GPa": {"C11": 119, "C12": 24, "C13": 47, "C33": 100, "C44": 47, "C66": 25}, "band_gap_eV": {"HSE06": 0.61, "DD-r²SCAN": 0.67, "r²SCAN": 0.3}, "gap_under_pressure_meV_per_GPa": {"HSE06": 103.5, "DD-r²SCAN": 99.6, "r²SCAN": 96.0}, "dipole_to_add_per_unit_charge_for_the_conduction_band_in_HSE06_eV": [5.8, 5.8, 8.3, 0.0, 0.0, 0.0]}, "states": [{"charge": 2, "net_spin_μB": 0, "structure_in_HSE06": {"point_group_within_0.04_Å": "m", "in_words": "One S has 1 Ga at 2.37 Å, 1 Ga at 2.55 Å and 2 In at 2.71 Å, and lies on a site of As, which in the perfect crystal has 4 neighbours at a mean 2.56 Å. One H lies between the sites, with 1 As at 1.54 Å. The host's other largest moves are Ga by 0.59 Å and As by 0.45 Å.", "nearest_atoms_Å": ["S -1.71 0.00 -0.34", "H 1.71 0.00 0.34", "As 2.93 0.00 -0.59", "Ga -0.03 0.00 1.33", "Ga -3.83 0.00 1.08", "In -1.62 -2.14 -1.99", "In -1.62 2.14 -1.99"]}, "Bader_charges_and_volumes_in_HSE06": "S -0.99 e and 30.4 Å³; H -0.32 e and 8.3 Å³; the perfect host's As -0.83 e and 31.3 Å³; the perfect host's Ga +0.82 e and 17.1 Å³; the perfect host's In +0.84 e and 22.8 Å³", "elastic_dipole_eV": {"HSE06": [10.7, 5.6, 1.5, 0.0, -1.7, 0.0], "DD-r²SCAN": [10.6, 5.6, 1.6, 0.0, -1.6, 0.0], "r²SCAN": [10.4, 5.6, 1.7, 0.0, -1.5, 0.0]}, "relaxation_volume_Å3": {"HSE06": 15.2, "DD-r²SCAN": 14.6, "r²SCAN": 15.1}, "relaxation_volume_with_the_Fermi_level_at_the_conduction_band_Å3": {"HSE06": 48.3, "DD-r²SCAN": 46.5, "r²SCAN": 45.8}, "slopes_of_the_formation_energy": {"meV_per_%_of_biaxial_strain": {"(0 0 1)": {"HSE06": -149, "DD-r²SCAN": -146, "r²SCAN": -143}}, "meV_per_%_of_strain_under_uniaxial_stress": {"[1 0 0]": {"HSE06": -98, "DD-r²SCAN": -97, "r²SCAN": -95}, "[0 1 0]": {"HSE06": -47, "DD-r²SCAN": -47, "r²SCAN": -46}}}}, {"charge": 0, "net_spin_μB": 0, "structure_in_HSE06": {"point_group_within_0.04_Å": "m", "in_words": "One S has 1 Ga at 2.37 Å and 2 In at 2.55 Å, and lies 0.21 Å from a site of As, which in the perfect crystal has 4 neighbours at a mean 2.56 Å. One H lies between the sites, with 1 Ga at 1.61 Å. The host's other largest moves are Ga by 0.99 Å.", "nearest_atoms_Å": ["H -2.18 0.00 1.50", "S 2.18 0.00 -1.50", "Ga -0.93 0.00 0.49", "Ga 4.12 0.00 -0.14", "In 2.04 2.05 -3.02", "In 2.04 -2.05 -3.02"]}, "Bader_charges_and_volumes_in_HSE06": "S -0.97 e and 32.1 Å³; H -0.48 e and 7.1 Å³", "elastic_dipole_eV": {"HSE06": [4.4, 0.1, 1.0, 0.0, -2.1, 0.0], "DD-r²SCAN": [4.6, 0.2, 1.0, 0.0, -2.0, 0.0], "r²SCAN": [4.4, 0.1, 1.0, 0.0, -2.0, 0.0]}, "relaxation_volume_Å3": {"HSE06": 4.7, "DD-r²SCAN": 4.7, "r²SCAN": 4.7}, "slopes_of_the_formation_energy": {"meV_per_%_of_biaxial_strain": {"(0 0 1)": {"HSE06": -35, "DD-r²SCAN": -37, "r²SCAN": -36}}, "meV_per_%_of_strain_under_uniaxial_stress": {"[1 0 0]": {"HSE06": -39, "DD-r²SCAN": -41, "r²SCAN": -40}, "[0 1 0]": {"HSE06": 5, "DD-r²SCAN": 4, "r²SCAN": 4}}}}], "levels": [{"transition": "(+2/0)", "above_the_valence_band_eV": {"DD-r²SCAN": 0.23, "r²SCAN": 0.07}, "growth_of_its_distance_from_the_valence_band_meV_per_GPa": {"HSE06": -33, "DD-r²SCAN": -31, "r²SCAN": -32}, "growth_of_its_distance_from_the_conduction_band_meV_per_GPa": {"HSE06": 136, "DD-r²SCAN": 130, "r²SCAN": 128}}], "agreement_of_the_methods": "Each of the defect's volumes and slopes has 3 methods. Of the 10 that aren't close to zero, they agree on every sign, and their range is a median 4% of the largest size. They agree on the order of the charges' volumes.", "series_in_HSE06": {"hydrostatic_pressure": {"volume_change_%": [-1.5, 0.0, 1.5], "pressure_GPa": [1.0, 0.0, -0.92], "band_gap_eV": [0.708, 0.608, 0.509], "charge_+2": {"change_in_formation_energy_meV": [91, 0, -89], "the_same_at_the_conduction_band_meV": [290, 0, -288], "mean_distance_from_S_to_its_2_nearest_Ga_Å": [2.447, 2.459, 2.471], "mean_distance_from_H_to_its_1_nearest_As_Å": [1.538, 1.54, 1.541]}, "charge_0": {"change_in_formation_energy_meV": [26, 0, -29], "mean_distance_from_S_to_its_1_nearest_Ga_Å": [2.363, 2.37, 2.377], "mean_distance_from_H_to_its_1_nearest_Ga_Å": [1.614, 1.613, 1.613]}, "(+2/0)_above_the_valence_band_eV": [0.258, 0.32]}, "biaxial_strain_on_(0 0 1)": {"strain_%": [-2.0, -1.0, 0.0, 1.0, 2.0], "stress_GPa": [-2.12, -1.02, 0.0, 0.96, 1.85], "volume_change_per_unit_strain": 1.05, "band_gap_eV": [0.675, 0.645, 0.608, 0.566, 0.484], "rise_of_the_valence_top_beyond_its_mean_slope_meV": [5, 0, 0, 3, 44], "what_spin–orbit_coupling_would_add_to_that_rise_meV": [0, 0, 0, 0, -11], "charge_+2": {"change_in_formation_energy_meV": [290, 145, 0, -146, -221], "the_same_at_the_conduction_band_meV": [424, 219, 0, -231, -470], "mean_distance_from_S_to_its_2_nearest_Ga_Å": [2.441, 2.45, 2.459, 2.468, 2.477], "mean_distance_from_H_to_its_1_nearest_As_Å": [1.541, 1.541, 1.54, 1.538, 1.537]}, "charge_0": {"change_in_formation_energy_meV": [67, 34, 0, -36, -72], "mean_distance_from_S_to_its_1_nearest_Ga_Å": [2.368, 2.369, 2.37, 2.37, 2.371], "mean_distance_from_H_to_its_1_nearest_Ga_Å": [1.615, 1.615, 1.613, 1.612, 1.61]}}, "uniaxial_stress_along_[1 0 0]_unless_another_is_named": {"strain_%": [-1.0, 0.0, 1.0], "stress_GPa": [-0.99, 0.0, 0.95], "volume_change_per_unit_strain": 0.52, "band_gap_eV": [0.587, 0.608, 0.552], "rise_of_the_valence_top_beyond_its_mean_slope_meV": [39, 0, 37], "what_spin–orbit_coupling_would_add_to_that_rise_meV": [-29, 0, -25], "charge_+2": {"direction": ["[0 1 0]", null, "[1 0 0]"], "change_in_formation_energy_meV": [124, 0, -28], "the_same_at_the_conduction_band_meV": [81, 0, -140], "mean_distance_from_S_to_its_2_nearest_Ga_Å": [2.459, 2.459, 2.468], "mean_distance_from_H_to_its_1_nearest_As_Å": [1.54, 1.54, 1.539]}, "charge_0": {"direction": ["[0 1 0]", null, "[1 0 0]"], "change_in_formation_energy_meV": [-5, 0, -42], "mean_distance_from_S_to_its_1_nearest_Ga_Å": [2.37, 2.37, 2.371], "mean_distance_from_H_to_its_1_nearest_Ga_Å": [1.615, 1.613, 1.614]}}}, "run_times": ["HSE06 relaxation and search for lower states of the perfect supercell, in the DFT code (256 atoms): 148 s on one H200.", "HSE06 relaxation and search for lower states, in the DFT code, 2 runs (257 atoms): 171 to 186 s each on one H100.", "HSE06 relaxations and searches for lower states under strain of the perfect supercell, in the DFT code, 4 runs (256 atoms): 276 to 542 s each on one H200.", "HSE06 relaxations and searches for lower states under strain, in the DFT code, 2 runs (257 atoms): 1,373 to 1,418 s each on one H100.", "DD-r²SCAN relaxation and search for lower states of the perfect supercell, in the DFT code (256 atoms): 181 s on one H200.", "DD-r²SCAN relaxation and search for lower states, in the DFT code, 2 runs (257 atoms): 224 to 232 s each on one H100.", "r²SCAN relaxation and search for lower states of the perfect supercell, in the DFT code (256 atoms): 407 s on 32 vCPUs (AMD EPYC).", "r²SCAN relaxation and search for lower states, in the DFT code, 2 runs (257 atoms): 877 to 1,003 s each on 32 vCPUs (AMD EPYC 9755)."]}